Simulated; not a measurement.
{"series": "Paramagnetic Fe on a cation's site, where that cation's formal charge and the defect's charge add to +3, with S = 5/2", "what_changes": "the host or the site, and with them perhaps the atom that holds the spin", "about": "These values are gathered from the members' own records, and the series may have further members that aren't given here. A pair of members is compared in the methods that have both. The methods disagree on it if two put it in opposite orders, each by more than any stated margin, and it's otherwise too close to tell if one is within that margin. Signs are counted likewise. A percentage is null where the mean size is within the margin. Agreement between methods doesn't show that they're right.", "quantities": [{"quantity": "the isotropic hyperfine coupling of ⁵⁷Fe, in MHz", "methods_and_checks": ["These are calculated by DFT in VASP, in HSE06, a dielectric-dependent PBE0, r²SCAN and PBEsol, all at HSE06's static structure, with no spin–orbit coupling. Even in the hybrids, a small isotropic part can be off by tens of per cent or more for that reason, as each record's tests on radicals show. Each cell has one k-point. For the same spin density a coupling goes as 1/S. Against measured couplings, HSE06's median error in size was 7% for nuclei other than transition-metal guests' own, which passed our check, and 39% for those, which missed it: d³ and d⁵ ions were too small, and the d⁷ and d⁸ ions of Co, Ni and Cu too large."], "members": [{"member": "Fe_Al(0) in wurtzite AlN", "HSE06": -15.2, "DD-PBE0": -15.2}, {"member": "Fe_Al(0) in α-Al₂O₃", "HSE06": -20.5, "DD-PBE0": -21.7, "PBEsol": -16.2}, {"member": "Fe_B(0) in cubic BN", "HSE06": -12.7, "DD-PBE0": -12.6, "PBEsol": -8.97}, {"member": "Fe_Ga(0) in crystalline InGaZnO₄, with Ga and Zn ordered in rows", "HSE06": -19.7, "DD-PBE0": -19.8, "PBEsol": -15.2}, {"member": "Fe_Ga(0) in wurtzite GaN", "HSE06": -15.5, "DD-PBE0": -14.6}, {"member": "Fe_Ga(0) in β-Ga₂O₃", "note": "on site 2 of Ga's 2 kinds (6 O at a mean 2.00 Å in the crystal)", "HSE06": -20.8, "DD-PBE0": -21.2}, {"member": "Fe_Ge(-1) in rutile GeO₂", "HSE06": -20.7, "DD-PBE0": -20.7}, {"member": "Fe_Hf(-1) in Hf₀.₅Zr₀.₅O₂ in hafnia's polar orthorhombic form, with Hf and Zr in alternate (001) planes", "note": "a small coupling of Zr is rough", "HSE06": -20.9, "DD-PBE0": -20.2, "PBEsol": -16.1}, {"member": "Fe_Hf(-1) in hafnon, HfSiO₄", "HSE06": -22.2, "DD-PBE0": -22.5, "PBEsol": -17.8}, {"member": "Fe_Hf(-1) in monoclinic HfO₂", "HSE06": -21.3, "DD-PBE0": -20.9}, {"member": "Fe_In(0) in bixbyite In₂O₃", "note": "on site 2 of In's 2 kinds (6 O at a mean 2.19 Å in the crystal)", "HSE06": -21.0, "DD-PBE0": -20.7, "PBEsol": -16.0}, {"member": "Fe_La(0) in hexagonal La₂O₃", "HSE06": -16.1, "DD-PBE0": -15.8, "PBEsol": -11.1}, {"member": "Fe_Mg(+1) in rock-salt MgO", "HSE06": -21.0, "DD-PBE0": -22.4}, {"member": "Fe_Si(-1) in orthorhombic Si₂N₂O", "DD-PBE0": -17.5, "r²SCAN": -12.5, "PBEsol": -12.6}, {"member": "Fe_Si(-1) in α-quartz SiO₂", "HSE06": -19.6, "DD-PBE0": -21.9, "r²SCAN": -15.9, "PBEsol": -15.6}, {"member": "Fe_Si(-1) in β-Si₃N₄", "HSE06": -15.1, "DD-PBE0": -15.3, "r²SCAN": -11.1}, {"member": "Fe_Sn(-1) in rutile SnO₂", "HSE06": -21.1, "DD-PBE0": -21.0, "r²SCAN": -16.9}, {"member": "Fe_Ti(-1) in anatase TiO₂", "HSE06": -20.9, "DD-PBE0": -19.6, "r²SCAN": -16.8}, {"member": "Fe_Ti(-1) in rutile TiO₂", "HSE06": -20.6, "DD-PBE0": -18.9, "PBEsol": -16.0}, {"member": "Fe_Y(0) in bixbyite Y₂O₃", "note": "on site 1 of Y's 2 kinds (6 O at a mean 2.28 Å in the crystal)", "HSE06": -21.1, "DD-PBE0": -21.4}, {"member": "Fe_Zn(+1) in wurtzite ZnO", "HSE06": -19.0, "DD-PBE0": -18.8, "r²SCAN": -14.5, "PBEsol": -14.3}, {"member": "Fe_Zr(-1) in monoclinic ZrO₂", "note": "a small coupling of Zr is rough", "HSE06": -21.2, "DD-PBE0": -20.5, "r²SCAN": -16.8}]}, {"quantity": "the net spin in the space that is nearer to the guest than to any other atom, in electrons", "methods_and_checks": ["These are calculated by DFT in VASP, in HSE06, a dielectric-dependent PBE0, r²SCAN and PBEsol, all at HSE06's static structure, with no spin–orbit coupling. Even in the hybrids, a small isotropic part can be off by tens of per cent or more for that reason, as each record's tests on radicals show. Each cell has one k-point. For the same spin density a coupling goes as 1/S. Against measured couplings, HSE06's median error in size was 7% for nuclei other than transition-metal guests' own, which passed our check, and 39% for those, which missed it: d³ and d⁵ ions were too small, and the d⁷ and d⁸ ions of Co, Ni and Cu too large."], "members": [{"member": "Fe_Al(0) in wurtzite AlN", "HSE06": 4.123, "DD-PBE0": 4.109, "r²SCAN": 3.985, "PBEsol": 3.814}, {"member": "Fe_Al(0) in α-Al₂O₃", "HSE06": 4.276, "DD-PBE0": 4.329, "r²SCAN": 4.173, "PBEsol": 4.04}, {"member": "Fe_B(0) in cubic BN", "HSE06": 3.939, "DD-PBE0": 3.912, "r²SCAN": 3.792, "PBEsol": 3.622}, {"member": "Fe_Ga(0) in crystalline InGaZnO₄, with Ga and Zn ordered in rows", "HSE06": 4.253, "DD-PBE0": 4.251, "r²SCAN": 4.13, "PBEsol": 3.975}, {"member": "Fe_Ga(0) in wurtzite GaN", "HSE06": 4.136, "DD-PBE0": 4.068, "r²SCAN": 3.993, "PBEsol": 3.829}, {"member": "Fe_Ga(0) in β-Ga₂O₃", "note": "on site 2 of Ga's 2 kinds (6 O at a mean 2.00 Å in the crystal)", "HSE06": 4.311, "DD-PBE0": 4.323, "r²SCAN": 4.2, "PBEsol": 4.057}, {"member": "Fe_Ge(-1) in rutile GeO₂", "HSE06": 4.308, "DD-PBE0": 4.307, "r²SCAN": 4.199, "PBEsol": 4.048}, {"member": "Fe_Hf(-1) in Hf₀.₅Zr₀.₅O₂ in hafnia's polar orthorhombic form, with Hf and Zr in alternate (001) planes", "note": "a small coupling of Zr is rough", "HSE06": 4.315, "DD-PBE0": 4.276, "r²SCAN": 4.196, "PBEsol": 4.052}, {"member": "Fe_Hf(-1) in hafnon, HfSiO₄", "HSE06": 4.373, "DD-PBE0": 4.39, "r²SCAN": 4.255, "PBEsol": 4.115}, {"member": "Fe_Hf(-1) in monoclinic HfO₂", "HSE06": 4.311, "DD-PBE0": 4.286, "r²SCAN": 4.196, "PBEsol": 4.055}, {"member": "Fe_In(0) in bixbyite In₂O₃", "note": "on site 2 of In's 2 kinds (6 O at a mean 2.19 Å in the crystal)", "HSE06": 4.315, "DD-PBE0": 4.301, "r²SCAN": 4.198, "PBEsol": 4.054}, {"member": "Fe_La(0) in hexagonal La₂O₃", "HSE06": 4.191, "DD-PBE0": 4.168, "r²SCAN": 4.064, "PBEsol": 3.905}, {"member": "Fe_Mg(+1) in rock-salt MgO", "HSE06": 4.268, "DD-PBE0": 4.332, "r²SCAN": 4.16, "PBEsol": 4.02}, {"member": "Fe_Si(-1) in orthorhombic Si₂N₂O", "HSE06": 4.158, "DD-PBE0": 4.213, "r²SCAN": 4.033, "PBEsol": 3.868}, {"member": "Fe_Si(-1) in α-quartz SiO₂", "HSE06": 4.256, "DD-PBE0": 4.379, "r²SCAN": 4.151, "PBEsol": 4.009}, {"member": "Fe_Si(-1) in β-Si₃N₄", "HSE06": 4.103, "DD-PBE0": 4.101, "r²SCAN": 3.964, "PBEsol": 3.782}, {"member": "Fe_Sn(-1) in rutile SnO₂", "HSE06": 4.343, "DD-PBE0": 4.338, "r²SCAN": 4.23, "PBEsol": 4.068}, {"member": "Fe_Ti(-1) in anatase TiO₂", "HSE06": 4.282, "DD-PBE0": 4.202, "r²SCAN": 4.15, "PBEsol": 3.971}, {"member": "Fe_Ti(-1) in rutile TiO₂", "HSE06": 4.29, "DD-PBE0": 4.179, "r²SCAN": 4.148, "PBEsol": 3.947}, {"member": "Fe_Y(0) in bixbyite Y₂O₃", "note": "on site 1 of Y's 2 kinds (6 O at a mean 2.28 Å in the crystal)", "HSE06": 4.328, "DD-PBE0": 4.343, "r²SCAN": 4.213, "PBEsol": 4.077}, {"member": "Fe_Zn(+1) in wurtzite ZnO", "HSE06": 4.214, "DD-PBE0": 4.196, "r²SCAN": 4.084, "PBEsol": 3.935}, {"member": "Fe_Zr(-1) in monoclinic ZrO₂", "note": "a small coupling of Zr is rough", "HSE06": 4.309, "DD-PBE0": 4.271, "r²SCAN": 4.192, "PBEsol": 4.048}], "agreement": {"margin": 0.02, "all methods": {"on_each_member's_sign": {"agree": 22, "disagree": 0}, "on_each_pair's_order": {"agree": 150, "disagree": 27, "too_close_to_tell": 54}}, "DD-PBE0 against HSE06": {"on_each_member's_sign": {"agree": 22, "disagree": 0}, "on_each_pair's_order": {"agree": 156, "disagree": 26, "too_close_to_tell": 49}, "mean_difference": -0.00582, "mean_absolute_difference_as_percent_of_the_mean_size": 0.9, "mean_absolute_difference_in_changes_between_members_as_percent_of_their_mean_size": 52.1}, "r²SCAN against HSE06": {"on_each_member's_sign": {"agree": 22, "disagree": 0}, "on_each_pair's_order": {"agree": 189, "disagree": 0, "too_close_to_tell": 42}, "mean_difference": -0.123, "mean_absolute_difference_as_percent_of_the_mean_size": 2.9, "mean_absolute_difference_in_changes_between_members_as_percent_of_their_mean_size": 14.2}, "PBEsol against HSE06": {"on_each_member's_sign": {"agree": 22, "disagree": 0}, "on_each_pair's_order": {"agree": 178, "disagree": 4, "too_close_to_tell": 49}, "mean_difference": -0.278, "mean_absolute_difference_as_percent_of_the_mean_size": 6.5, "mean_absolute_difference_in_changes_between_members_as_percent_of_their_mean_size": 30.7}}}]}